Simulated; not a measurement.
{"series": "The (010) films of TiSi2 (C54) with both faces ending in Si that, as cut, lies 0.72 Å above the next layer, of Ti, with N on the upper face", "what_changes": "the thickness", "about": "These values are gathered from the members' own records, and the series may have further members that aren't given here. A pair of members is compared in the methods that have both. The methods disagree on it if two put it in opposite orders, each by more than any stated margin, and it's otherwise too close to tell if one is within that margin. Signs are counted likewise. A percentage is null where the mean size is within the margin. Agreement between methods doesn't show that they're right.", "quantities": [{"quantity": "the ballistic conductance per area along [100], in 1/(fΩ m²)", "methods_and_checks": ["Plane-wave DFT in VASP, for perfect, free-standing cuts through the crystal, relaxed in r²SCAN, and scaled to each other method's lattice. The cover has one atom in each repeat of the bare film, or 4.9 per nm². It's perfectly ordered, so it changes the bands but scatters nothing. Its atoms lie 4.8 Å apart, in rows that are 4.3 Å apart and run at 0° to [100] and 61° to [10-1]. Sizes are nominal. The ballistic conductance counts the open channels at 300 K, and isn't a resistivity. It hasn't been checked against measurements."], "members": [{"member": "0.62 nm, of Ti3NSi6", "note": "An atom moved by 0.7 Å from the bare film, so this has partly rebuilt itself, and may no longer have the named faces or the crystal's packing.", "r²SCAN": 0.292, "PBEsol": 0.328, "RPBE": 0.296}, {"member": "1.24 nm, of Ti6NSi12", "note": "An atom moved by 0.7 Å from the bare film, so this has partly rebuilt itself, and may no longer have the named faces or the crystal's packing.", "r²SCAN": 0.43, "PBEsol": 0.437, "RPBE": 0.427}], "agreement": {"margin": 0.02, "all methods": {"on_each_member's_sign": {"agree": 2, "disagree": 0}, "on_each_pair's_order": {"agree": 1, "disagree": 0}}, "PBEsol against r²SCAN": {"on_each_member's_sign": {"agree": 2, "disagree": 0}, "on_each_pair's_order": {"agree": 1, "disagree": 0}, "mean_difference": 0.0215, "mean_absolute_difference_as_percent_of_the_mean_size": 6.0, "mean_absolute_difference_in_changes_between_members_as_percent_of_their_mean_size": 21.0}, "RPBE against r²SCAN": {"on_each_member's_sign": {"agree": 2, "disagree": 0}, "on_each_pair's_order": {"agree": 1, "disagree": 0}, "mean_difference": 0.0005, "mean_absolute_difference_as_percent_of_the_mean_size": 1.0, "mean_absolute_difference_in_changes_between_members_as_percent_of_their_mean_size": 5.1}}}, {"quantity": "the ballistic conductance per area along [10-1], in 1/(fΩ m²)", "methods_and_checks": ["Plane-wave DFT in VASP, for perfect, free-standing cuts through the crystal, relaxed in r²SCAN, and scaled to each other method's lattice. The cover has one atom in each repeat of the bare film, or 4.9 per nm². It's perfectly ordered, so it changes the bands but scatters nothing. Its atoms lie 4.8 Å apart, in rows that are 4.3 Å apart and run at 0° to [100] and 61° to [10-1]. Sizes are nominal. The ballistic conductance counts the open channels at 300 K, and isn't a resistivity. It hasn't been checked against measurements."], "members": [{"member": "0.62 nm, of Ti3NSi6", "note": "An atom moved by 0.7 Å from the bare film, so this has partly rebuilt itself, and may no longer have the named faces or the crystal's packing.", "r²SCAN": 0.334, "PBEsol": 0.356, "RPBE": 0.334}, {"member": "1.24 nm, of Ti6NSi12", "note": "An atom moved by 0.7 Å from the bare film, so this has partly rebuilt itself, and may no longer have the named faces or the crystal's packing.", "r²SCAN": 0.35, "PBEsol": 0.351, "RPBE": 0.347}], "agreement": {"margin": 0.02, "all methods": {"on_each_member's_sign": {"agree": 2, "disagree": 0}, "on_each_pair's_order": {"agree": 0, "disagree": 0, "too_close_to_tell": 1}}, "PBEsol against r²SCAN": {"on_each_member's_sign": {"agree": 2, "disagree": 0}, "on_each_pair's_order": {"agree": 0, "disagree": 0, "too_close_to_tell": 1}, "mean_difference": 0.0115, "mean_absolute_difference_as_percent_of_the_mean_size": 3.4, "mean_absolute_difference_in_changes_between_members_as_percent_of_their_mean_size": null}, "RPBE against r²SCAN": {"on_each_member's_sign": {"agree": 2, "disagree": 0}, "on_each_pair's_order": {"agree": 0, "disagree": 0, "too_close_to_tell": 1}, "mean_difference": -0.0015, "mean_absolute_difference_as_percent_of_the_mean_size": 0.4, "mean_absolute_difference_in_changes_between_members_as_percent_of_their_mean_size": null}}}, {"quantity": "the adsorption energy over half a molecule, in eV", "methods_and_checks": ["Plane-wave DFT in VASP, for perfect, free-standing cuts through the crystal, relaxed in r²SCAN, and scaled to each other method's lattice. The cover has one atom in each repeat of the bare film, or 4.9 per nm². It's perfectly ordered, so it changes the bands but scatters nothing. Its atoms lie 4.8 Å apart, in rows that are 4.3 Å apart and run at 0° to [100] and 61° to [10-1]. Sizes are nominal. The ballistic conductance counts the open channels at 300 K, and isn't a resistivity. It hasn't been checked against measurements."], "members": [{"member": "0.62 nm, of Ti3NSi6", "note": "An atom moved by 0.7 Å from the bare film, so this has partly rebuilt itself, and may no longer have the named faces or the crystal's packing.", "r²SCAN": -0.52, "PBEsol": -0.48, "RPBE": -0.21}, {"member": "1.24 nm, of Ti6NSi12", "note": "An atom moved by 0.7 Å from the bare film, so this has partly rebuilt itself, and may no longer have the named faces or the crystal's packing.", "r²SCAN": -0.55, "PBEsol": -0.52, "RPBE": -0.24}], "agreement": {"margin": 0.03, "all methods": {"on_each_member's_sign": {"agree": 2, "disagree": 0}, "on_each_pair's_order": {"agree": 0, "disagree": 0, "too_close_to_tell": 1}}, "PBEsol against r²SCAN": {"on_each_member's_sign": {"agree": 2, "disagree": 0}, "on_each_pair's_order": {"agree": 0, "disagree": 0, "too_close_to_tell": 1}, "mean_difference": 0.035, "mean_absolute_difference_as_percent_of_the_mean_size": 6.5, "mean_absolute_difference_in_changes_between_members_as_percent_of_their_mean_size": 33.3}, "RPBE against r²SCAN": {"on_each_member's_sign": {"agree": 2, "disagree": 0}, "on_each_pair's_order": {"agree": 0, "disagree": 0, "too_close_to_tell": 1}, "mean_difference": 0.31, "mean_absolute_difference_as_percent_of_the_mean_size": 57.9, "mean_absolute_difference_in_changes_between_members_as_percent_of_their_mean_size": 0.0}}}]}